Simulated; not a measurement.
{"reaction": "Nb(CH3O)5 + SiH4 → Nb(CH3O)4(SiH3) + CH3OH", "what": "Silylation in the gas: the SiH3 of SiH4 takes the place of CH3O on Nb, and that leaves with its H.", "about": "One reaction of two uncharged molecules in the gas. The first is a precursor for atomic layer or chemical vapour deposition, a fragment of one or the product of its earlier exchanges, and the other a co-reactant, etchant, by-product or radical that it may meet. Such reactions run where doses overlap, and are only analogues of those on a surface. The reaction was listed by rule, so the same pair may react faster in another way, and its molecules may never have been made. Each is taken as a monomer, though some, such as BH3 and many of Al's, dimerise. Formulas show which atoms are joined, and no multiple bonds.", "method": {"program": "PySCF 2.15.1, in Gaussian basis sets with density fitting. Elements beyond Kr have scalar-relativistic core potentials, and lighter ones no relativity.", "search": "The learned potential OrbMol-v2 searched each molecule's shapes, conformers and spins. It sought the path from random guesses with the bonds half made, and by drawing the free molecules together, and followed each saddle down on both sides. Isomers of one complex are taken to interconvert freely.", "structures": "The lowest few forms of each molecule and the lowest path's saddles were relaxed in ωB97X-D3(BJ), in def2-TZVP with def2-SVP on C and H. So were that path's intermediates, and the reactants' complex and the deepest one where the potential binds them by over 34 kJ/mol, in one whole spin. That functional also gave the harmonic vibrations (by finite differences), the dipoles, the Mayer bond orders and the Hirshfeld charges, whose free atoms are spherical, spin-restricted Hartree–Fock ones.", "energies": "Single points on those structures in def2-TZVPD, with no counterpoise correction. ωB97M-V is the main method, and each molecule has the spin that is lowest in it. Open shells are unrestricted, and so is a singlet saddle, pair's complex or molecule with a partly filled d shell, where ωB97X-D3(BJ) finds that lower. Those states were tested for stability only in that functional, from which the others start. The d⁰ molecules of Cr, Ru and Os were tested too, unless a doubt says otherwise, but are taken as open shells only where all four functionals prefer that by 8 kJ/mol or more, since exact exchange favours it. Other singlet molecules are restricted and untested. r²SCAN has no exact exchange, and usually puts barriers too low. Spin–orbit coupling is left out, but for the levels of free O, OH and halogen atoms, which are from separate first-order PBE0 runs in our DFT code.", "thermal_terms": "Ideal gases at 1 bar, of rigid rotors with unscaled harmonic vibrations, each in one conformer. The entropy of modes under about 100 cm⁻¹ is damped by Grimme's formula. All the methods share these terms.", "rates": "Transition-state theory from the free reactants over each saddle, with Eckart's tunnelling. That is in series with their meeting, as hard spheres 5 Å across, and with the products' parting, by detailed balance with such a meeting (or for a single product, with its falling apart at kT/h). They're forward rates, in the limit of high pressure, with any complex in a steady state. An error of 10 kJ/mol changes one eightfold at 300 °C. The shared entropies' error can be tenfold too, and isn't in the spread."}, "known_errors": ["Against measurements on small molecules, ωB97M-V missed three of our five marks. Its reaction enthalpies are off by 7 kJ/mol on average (8%) in 27 cases with no transition metal, which passed, and by 20 (24%) in 14 with one, which missed. Its 16 rates of abstraction are off threefold on average, which passed. Its 12 other rates are off twentyfold, and their changes between like cases by 106%, which missed. The worst are its only two of transition metals: Ti(NMe2)4 with NH3 is ten million times too slow, for no known reason, and Fe(CO)4 with H2, which changes spin, 20,000 times too fast. Its 20 activation energies are off by 7 kJ/mol (42%), which missed. In that order CCSD(T), which lacks that Ti case, is off by 6%, 16%, elevenfold, eightfold and 21%. Four more cases have no calculated rate. Nearly all the rates are of silanes and germanes, and none is of Mo, W, Ru, Rh or Ir, nor of an exchange between centres, a silylation, an addition to an oxo or a transfer of O.", "In 47 random cases with a rate, most of them small, a separate search from other random starts gave one over ten times higher in 1 (2%), by 300,000 times, and over ten times lower in 2.", "DFT refines only the potential's lowest saddle for a stage, unless that fails. "], "molecules": {"Nb(CH3O)5": {"spin": "singlet", "reacting_bonds": ["Nb–O 1.90 Å, order 0.96"], "charges_e": ["Nb +1.00"], "dipole_D": 1.19, "symmetry_number": 1}, "SiH4": {"spin": "singlet", "reacting_bonds": ["H–Si 1.48 Å, order 0.96"], "dipole_D": 0.0, "symmetry_number": 12}, "Nb(CH3O)4(SiH3)": {"spin": "singlet", "reacting_bonds": ["Nb–Si 2.61 Å, order 0.94"], "charges_e": ["Nb +0.85"], "dipole_D": 2.22, "symmetry_number": 1}, "CH3OH": {"spin": "singlet", "reacting_bonds": ["H–O 0.96 Å, order 0.98"], "dipole_D": 1.78, "symmetry_number": 1}}, "reaction_enthalpy_at_298_K_kJ_mol": {"ωB97M-V": 115.2, "PW6B95-D3(BJ)": 108.6, "PBE0-D3(BJ)": 100.9, "r²SCAN-D4": 121.1, "range": "20.2 kJ/mol, 18% of their mean size", "signs": "agree"}, "of_which_zero_point_kJ_mol": 7.6, "reaction_entropy_at_298_K_J_mol_K": 26.7, "ωB97M-V_reaction_free_energy_at_1_bar_kJ_mol": {"100 °C": 105.3, "200 °C": 102.7, "300 °C": 100.0, "400 °C": 97.4}, "paths": [{"whole_spin": "singlet", "tries": 176, "path": "The lowest found. A lower one may exist.", "stages": [{"saddle_between": "the reactants' complex and the products' complex, by descents on the potential, whose saddle is like this one", "imaginary_mode_cm-1": "1219i", "enthalpy_over_the_free_reactants_at_298_K_kJ_mol": {"ωB97M-V": 130.8, "PW6B95-D3(BJ)": 122.8, "PBE0-D3(BJ)": 111.1, "r²SCAN-D4": 113.5, "range": "19.7 kJ/mol, 16% of their mean size", "signs": "agree"}, "of_which_zero_point_kJ_mol": 0.3, "entropy_at_298_K_J_mol_K": -149.5, "parting": ["Nb–O 2.15 Å, order 0.45", "H–Si 1.86 Å, order 0.40"], "forming": ["Nb–Si 2.96 Å, order 0.49", "H–O 1.22 Å, order 0.41"], "other_bonds_between_the_two": ["Nb–H 2.11 Å, order 0.16"], "charge_on_the_first_reactants_atoms_e": 0.14, "structure_Å": "Nb 0.00 0.00 0.00; C -2.64 1.56 -0.21; H -3.02 2.31 0.50; H -2.21 2.07 -1.09; H -3.48 0.92 -0.54; O -1.66 0.77 0.42; C 0.52 1.19 -2.86; H 1.49 0.69 -3.03; H 0.60 2.24 -3.18; H -0.25 0.69 -3.47; O 0.18 1.14 -1.51; C 2.02 2.08 0.95; H 3.09 1.88 1.14; H 1.66 2.80 1.71; H 1.91 2.52 -0.05; O 1.29 0.88 1.05; C 1.89 -2.41 -0.79; H 1.15 -3.23 -0.78; H 2.70 -2.68 -1.49; H 2.31 -2.29 0.22; O 1.29 -1.20 -1.24; C -0.76 -2.78 1.39; H -0.08 -3.32 2.06; H -0.91 -3.38 0.48; H -1.73 -2.65 1.89; O -0.22 -1.52 1.08; Si -1.70 -1.56 -1.86; H -1.62 -2.85 -2.61; H 0.13 -1.40 -1.57; H -2.74 -1.79 -0.81; H -2.30 -0.58 -2.81"}], "lowest_complexes_found": [{"what": "the products' complex", "enthalpy_over_the_free_reactants_at_298_K_kJ_mol": {"ωB97M-V": 69.2, "PW6B95-D3(BJ)": 66.8, "PBE0-D3(BJ)": 61.4, "r²SCAN-D4": 75.8, "range": "14.4 kJ/mol, 21% of their mean size", "signs": "agree"}, "entropy_at_298_K_J_mol_K": -146.9, "parting": ["Nb–O 2.39 Å, order 0.27", "H–Si 2.59 Å, order 0.03"], "forming": ["Nb–Si 2.68 Å, order 0.88", "H–O 0.97 Å, order 0.92"], "charge_on_the_first_reactants_atoms_e": 0.08}]}], "rates": {"°C": [100, 200, 300, 400], "log10_rate_constant_cm3_per_molecule_and_s": {"ωB97M-V": [-32.2, -28.2, -25.6, -23.7], "PW6B95-D3(BJ)": [-31.0, -27.3, -24.9, -23.1], "PBE0-D3(BJ)": [-29.4, -26.1, -23.8, -22.2], "r²SCAN-D4": [-30.1, -26.6, -24.2, -22.5], "range": [2.8, 2.1, 1.8, 1.5]}, "ωB97M-V_log10_chance_per_collision": [-22.8, -18.9, -16.3, -14.5], "ωB97M-V_limited_at_300_°C_by": "a saddle", "ωB97M-V_tunnelling_factor_at_the_highest_saddle": [2.4, 1.7, 1.5, 1.3]}, "run_times": ["search over shapes, conformers and spins, with the learned potential OrbMol-v2, 2 runs (25 to 26 atoms): 97 to 207 s each on 16 vCPUs (AMD EPYC).", "ωB97X-D3(BJ) relaxations and vibrations, and single points in four functionals, in PySCF, 2 runs (25 to 26 atoms): 2,175 to 3,532 s each on 16 vCPUs (AMD EPYC).", "search over shapes, conformers and spins, with the learned potential OrbMol-v2, 2 runs (5 to 6 atoms): 12 to 13 s each on 4 vCPUs (AMD EPYC, Intel Xeon).", "ωB97X-D3(BJ) relaxations and vibrations, and single points in four functionals, in PySCF, 2 runs (5 to 6 atoms): 24 to 31 s each on 4 vCPUs (AMD EPYC).", "search for a reaction's path, with the learned potential OrbMol-v2, 2 runs (31 atoms): 894 to 1,230 s each on 16 vCPUs (AMD EPYC, Intel Xeon).", "ωB97X-D3(BJ) saddle search and vibrations, and single points in four functionals, in PySCF (31 atoms): 4,401 s on 16 vCPUs (Intel Xeon).", "ωB97X-D3(BJ) relaxation of a complex, its vibrations, and single points in four functionals, in PySCF (31 atoms): 6,024 s on 16 vCPUs (AMD EPYC)."]}